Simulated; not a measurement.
{"formula": "CaCu4In8", "space_group": "I4/mmm", "property": "plasma frequency and Fermi velocity", "method": {"name": "r²SCAN", "program": "The DFT code and BoltzTraP2 26.3.1", "known_error": "In our tests on 28 metals, its plasma frequencies missed the measured ones by 13% in the median and were mostly too high, most of all in the magnets Fe and FeSn, at 1.7 and 2.6 times the measured."}, "notes": ["BoltzTraP2 interpolated the bands from 4001 irreducible k-points. The sums over the Fermi surface are at 300 K, without spin–orbit coupling. The plasma frequency is Drude's, unscreened. All electrons are taken to have one mean free path λ, which isn't calculated. Correlations that make electrons heavier are left out."], "values": {"plasma_frequency_eV": 4.95, "rms_fermi_velocity_1e5_m_per_s": 7.85, "resistivity_times_mean_free_path_1e-16_ohm_m2": 17.2, "lowest_plasma_frequency_eV": 4.92, "highest_plasma_frequency_eV": 5.02, "resistivity_times_mean_free_path_along_best_axis_1e-16_ohm_m2": 16.6, "resistivity_times_mean_free_path_along_worst_axis_1e-16_ohm_m2": 17.4}, "structure": {"cell": {"a": 9.611, "c": 5.648}, "sites": [["Ca", "2a", 0, 0, 0], ["Cu", "8f", 0.25, 0.25, 0.25], ["In", "8i", 0.3377, 0, 0], ["In", "8j", 0.2809, 0.5, 0]], "relaxed_in": "r²SCAN", "starting_structure": "a guess, made by putting other elements into another crystal's structure, and relaxing or resizing it with learned potentials"}, "ground_state": {"method": "r²SCAN", "program": "dft", "energy_above_hull_meV_per_atom": 98, "magnetic_order": "none"}, "notes_on_the_results": {"notes": ["The plasma frequency is 4.92 eV in the ab plane and 5.02 along c, with a root mean square of 4.95. On their own k-mesh, these sums have 0.31 states per eV and atom at the Fermi level.", "The resistivity times λ is 17.4 × 10⁻¹⁶ Ω m² in the ab plane and 16.6 along c, with a harmonic mean of 17.2."]}, "run_times": {"this_property": ["r²SCAN single point with band energies (13 atoms, 160 k-points, bands at 42 k-points): 62 s on 4 vCPUs (Intel Xeon).", "r²SCAN single point with band energies, 14 runs (13 atoms, 160 k-points): from 19 s (bands at 236 k-points) to 82 s (bands at 1,000 k-points) on 16 vCPUs, summing to 11 min.", "BoltzTraP2, band interpolation and Boltzmann transport, 5 runs (13 atoms): from 7 s (7 bands, 42 irreducible k-points) to 24 s (9 bands, 1,503 irreducible k-points) on 4 vCPUs (AMD EPYC), summing to 62 s.", "BoltzTraP2, band interpolation and Boltzmann transport (13 atoms, 9 bands, 4,001 irreducible k-points): 78 s on 32 vCPUs (Intel Xeon).", "Together these used 3.8 vCPU-hours."]}}